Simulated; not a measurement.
{"formula": "CaBiO2At", "space_group": "I4mm", "property": "effective masses", "method": {"name": "r²SCAN without spin–orbit coupling or phonons, as the bare bands' conductivity masses, averaged over each edge's carriers at 300 K", "program": "The DFT code and BoltzTraP2 26.3.1"}, "notes": ["A carrier's mass is the harmonic mean over directions.", "The distance to the next band is the least at one k-point, among the states within 0.1 eV of the edge.", "Spin–orbit coupling on its heavy atoms can change the masses markedly.", "Values are capped at 50 mₑ. A heavier mass is only rough, and the interpolation's noise can make it far too light.", "Coordinates of k are in the reciprocal axes of the conventional cell.", "The remaining notes are on the crystal's structure and ground state.", "Nearly all the compounds of At from which the hull is built are copies of like elements' compounds, so a missing competing phase is likelier than usual.", "Spin–orbit coupling, left out unless a result names it, is strong in At. In our r²SCAN tests it raised four astatides' formation energies by 0.2 eV per At atom, lowered KAtF₄'s by as much, and narrowed the astatides' gaps by up to 0.9 eV.", "The ground state's two gaps alone don't show whether spin–orbit coupling has inverted the bands.", "The gap in r²SCAN is typically 20 to 30% too narrow, by our tests.", "With spin–orbit coupling a gap in r²SCAN is usually too narrow, unless the bands are inverted, so it needn't be nearer the real one than the gap without."], "caution": "Some of these results are doubtful; see the notes after them.", "values": {"electron_mass_mₑ": 0.33, "electron_masses_by_direction_mₑ": {"in the ab plane": 0.25, "along c": 0.88}, "electron_density_of_states_mass_mₑ": 0.37, "effective_density_of_conduction_states_at_300_K_per_cm3": 5.6e+18, "conduction_bottom_at": "zone-boundary point k = (0, 0, 1)", "distance_to_the_next_conduction_band_eV": 3.09, "hole_mass_mₑ": 0.63, "hole_masses_by_direction_mₑ": {"in the ab plane": 0.42, "along c": "over 50"}, "hole_density_of_states_mass_mₑ": 4.1, "effective_density_of_valence_states_at_300_K_per_cm3": 2.1e+20, "valence_top_at": "zone-boundary point k = (0.5, 0, 0.5)", "distance_to_the_next_valence_band_eV": 0.78}, "structure": {"cell": {"a": 4.027, "c": 13.749}, "sites": [["Ca", "2a", 0, 0, 0], ["Bi", "2a", 0, 0, 0.3453], ["O", "4b", 0, 0.5, 0.418], ["At", "2a", 0, 0, 0.6569]], "relaxed_in": "r²SCAN", "starting_structure": "a guess, made by putting other elements into another crystal's structure, with its cell estimated from like compounds, by learned potentials and a fit to DFT's volumes"}, "ground_state": {"method": "r²SCAN", "program": "dft", "energy_above_hull_meV_per_atom": 0, "magnetic_order": "none"}, "notes_on_the_results": {"notes": ["Holes, whose edge lies at the zone-boundary point k = (0.5, 0, 0.5): 0.42 mₑ in the ab plane and 340 along c, with a harmonic mean of 0.63. Their density-of-states mass, with all bands and valleys, is 4.13 mₑ. At the edge's own wavevector, the next band lies 1.01 eV lower. Among the states within 0.1 eV of the edge, that vertical distance falls to about 0.78 eV."], "on_the_method": {"known_error": "Spin–orbit coupling takes much of this crystal's gap, so these masses can be far off, which our tests don't cover."}}, "run_times": {"this_property": ["r²SCAN single point with band energies, 7 runs (5 atoms, 100 k-points): from 7 s (bands at 1 k-point) to 40 s (bands at 320 k-points) on 4 vCPUs (Intel Xeon), summing to 2.9 min.", "BoltzTraP2, band interpolation and Boltzmann transport (5 atoms, 3 bands, 692 irreducible k-points): 33 s on 4 vCPUs (AMD EPYC).", "Together these used 14 vCPU-minutes."]}}